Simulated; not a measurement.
{"formula": "Eu(H2PO4)2·H2O", "space_group": "P-1", "property": "magnetic ground state among collinear orders", "method": {"name": "r²SCAN+rVV10", "program": "dft", "known_error": "On compounds whose moments are Eu's in our tests, it told rightly whether a magnet has a net moment or is an antiferromagnet in 40 of 65, gave a net moment to 25 of the 51 antiferromagnets, and gave moments to all 6 that have no magnetic order. Its competing phases and elements may have used any of our builds. Put on one zero, their energies agreed within 0.13 meV per atom in nine of ten, but about one magnetic run in fifty ended in another state."}, "notes": ["The moments are spins alone, and a site's is that within a sphere whose radius is about 0.4 of its atom's shortest bond.", "r²SCAN can make the volume of a compound of divalent Eu 5% too small.", "This is the lowest state found from 16 collinear starts.", "r²SCAN puts europium's filled 4f states too high, so the real gap may be much wider than r²SCAN's."], "caution": "Some of these results are doubtful; see the notes after them.", "structure": {"cell": {"a": 5.698, "b": 6.267, "c": 12.134, "alpha": 93.93, "beta": 95.4, "gamma": 113.23}, "sites": [["Eu", "2i", 0.0369, 0.2778, 0.1106], ["H", "2i", 0.0279, 0.6445, 0.3199], ["H", "2i", 0.0391, 0.2081, 0.4895], ["H", "2i", 0.1874, 0.6019, 0.6829], ["H", "2i", 0.3192, 0.4202, 0.7854], ["H", "2i", 0.3473, 0.8004, 0.5208], ["H", "2i", 0.4347, 0.0394, 0.2023], ["P", "2i", 0.274, 0.1105, 0.3793], ["P", "2i", 0.4703, 0.2204, 0.8985], ["O", "2i", 0.0924, 0.4902, 0.732], ["O", "2i", 0.1526, 0.272, 0.4315], ["O", "2i", 0.1801, 0.8774, 0.4277], ["O", "2i", 0.2228, 0.0912, 0.2541], ["O", "2i", 0.2422, 0.1642, 0.9612], ["O", "2i", 0.2623, 0.68, 0.0387], ["O", "2i", 0.4124, 0.9808, 0.826], ["O", "2i", 0.424, 0.7598, 0.5894], ["O", "2i", 0.4832, 0.4072, 0.8146]], "relaxed_in": "r²SCAN+rVV10", "starting_structure": "a guess, made by putting other elements into another crystal's structure, and relaxing or resizing it with learned potentials"}, "values": {"magnetic_order": "ferromagnetic", "kind_of_order_is_decided_in_this_method": false, "net_moment_μB_per_formula_unit": 7.0, "magnetisation_T": 0.41, "site_moments_μB": {"Eu": 6.76}}, "ground_state": {"method": "r²SCAN+rVV10", "program": "dft", "energy_above_hull_meV_per_atom": 15}, "notes_on_the_results": {"notes": ["The lowest orders that were compared lie within 1 meV per magnetic atom of each other, so in this method the crystal would order only below about 10 K, if at all, unless other pairs of spins couple more strongly.", "The magnetic order is undecided, since the lowest states are too close to rank with confidence. One of them has opposed spins and no net moment, and the values are for another."]}}